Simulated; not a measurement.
{"formula": "FrEuBr3", "space_group": "Cmcm", "property": "effective masses", "method": {"name": "r²SCAN+rVV10 without spin–orbit coupling or phonons, as the bare bands' conductivity masses, averaged over each edge's carriers at 300 K", "program": "The DFT code and BoltzTraP2 26.3.1"}, "notes": ["A carrier's mass is the harmonic mean over directions.", "The distance to the next band is the least at one k-point, among the states within 0.1 eV of the edge.", "A density-of-states mass is that of one band with both spins which would hold as many carriers.", "Spin–orbit coupling on its heavy atoms can change the masses markedly.", "The moments are held in their order, which a real crystal may have lost at 300 K. Another order, even of nearly the same energy, can halve or double a heavy mass.", "Values are capped at 50 mₑ. A heavier mass is only rough, and the interpolation's noise can make it far too light.", "r²SCAN+rVV10 puts europium's filled 4f states too high, so the holes here may be theirs where a real crystal's aren't.", "Coordinates of k are in the reciprocal axes of the conventional cell.", "The remaining notes are on the crystal's structure and ground state.", "Nearly all the compounds of Fr from which the hull is built are copies of like elements' compounds, so a missing competing phase is likelier than usual.", "r²SCAN can make the volume of a compound of divalent Eu 5% too small.", "r²SCAN puts europium's filled 4f states too high, so the real gap may be much wider than r²SCAN's.", "With spin–orbit coupling a gap in r²SCAN+rVV10 is usually too narrow, so it needn't be nearer the real one than the gap without.", "r²SCAN+rVV10 can choose the wrong magnetic order, or give one to a crystal that really has none."], "caution": "Some of these results are doubtful; see the notes after them.", "values": {"electron_mass_mₑ": 0.68, "electron_masses_by_direction_mₑ": {"along a": 0.36, "along b": 0.88, "along c": 2.1}, "electron_density_of_states_mass_mₑ": 0.55, "effective_density_of_conduction_states_at_300_K_per_cm3": 1e+19, "conduction_bottom_at": "zone-boundary point k = (0, 1, 0)", "distance_to_the_next_conduction_band_of_its_spin_eV": 0.02, "distance_to_the_conduction_bottom_of_the_other_spin_eV": 0.29, "hole_mass_mₑ": 35, "hole_masses_by_direction_mₑ": {"along a": 24, "along c": 24, "along b": "over 50"}, "hole_density_of_states_mass_mₑ": 25, "effective_density_of_valence_states_at_300_K_per_cm3": 3.1e+21, "valence_top_at": "Γ", "distance_to_the_next_valence_band_of_its_spin_eV": 0.0, "distance_to_the_valence_top_of_the_other_spin_eV": "over 3"}, "structure": {"cell": {"a": 4.467, "b": 14.647, "c": 11.661}, "sites": [["Fr", "4c", 0, 0.252, 0.25], ["Eu", "4a", 0, 0, 0], ["Br", "4c", 0, 0.9545, 0.25], ["Br", "8f", 0, 0.3643, 0.5391]], "relaxed_in": "r²SCAN+rVV10", "starting_structure": "a guess, made by putting other elements into another crystal's structure, with its cell estimated from like compounds, by learned potentials and a fit to DFT's volumes"}, "ground_state": {"method": "r²SCAN+rVV10", "program": "dft", "energy_above_hull_meV_per_atom": 12, "magnetic_order": "ferromagnetic", "kind_of_order_is_decided_in_this_method": false}, "notes_on_the_results": {"notes": ["The valence band comes within 0.02 eV of its top at the zone-boundary point k = (0, 1, 0) too.", "Holes, whose edge lies at Γ: 23.6 mₑ along a, 23.6 along c and 460 along b, with a harmonic mean of 34.5. Their band comes within 0.02 eV of that edge at the zone-boundary point k = (0, 1, 0), where the gap counts as direct. Their density-of-states mass, that of one band with both spins which would hold as many carriers as all their valleys do, is 24.8 mₑ. Two bands of one spin meet at the edge, to within 5 meV. The other spin's edge lies about 3.68 eV lower.", "HSE06 puts the conduction bottom at Γ, so the electrons' masses may differ from these.", "The gap of these bands, 1.09 eV, is well under HSE06's, 3.15, so their edges may be other states than the real ones, or have other shapes.", "The remaining notes are on the crystal's structure and ground state.", "The magnetic order is undecided, since the lowest states are too close to rank with confidence.", "The gap depends on the order: in r²SCAN+rVV10 and on the same k-points, another state, with opposed spins and no net moment, has a gap that is 0.08 eV wider."], "on_the_method": {"known_error": "We have no test on magnets or on bands as narrow as its holes', whose masses depend strongly on the functional, and whose real carriers often hop as small polarons."}}, "run_times": {"this_property": ["r²SCAN+rVV10 single point with band energies, 6 runs (10 atoms, 160 k-points, spin-polarised): from 41 s (bands at 40 k-points) to 2.5 min (bands at 320 k-points) on 16 vCPUs, summing to 10 min.", "BoltzTraP2, band interpolation and Boltzmann transport (10 atoms, 17 bands, 424 irreducible k-points): 19 s on 4 vCPUs (Intel Xeon).", "Together these used 2.7 vCPU-hours."]}}